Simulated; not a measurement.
{"reaction": "Ru(Me-amd)2(CO)2 + OH → Ru(CH3NC(CH2)NCH3)(Me-amd)(CO)2 + H2O", "what": "Abstraction in the gas: OH takes H from C.", "abbreviations": {"Me-amd": "N,N'-dimethylacetamidinate, C4H9N2"}, "about": "One reaction of two uncharged molecules in the gas. The first is a precursor for atomic layer or chemical vapour deposition, a fragment of one or the product of its earlier exchanges, and the other a co-reactant, etchant, by-product or radical that it may meet. Such reactions run where doses overlap, and are only analogues of those on a surface. The reaction was listed by rule, so the same pair may react faster in another way, and its molecules may never have been made. Each is taken as a monomer, though some, such as BH3 and many of Al's, dimerise. Formulas show which atoms are joined, and no multiple bonds.", "method": {"program": "PySCF 2.15.1, in Gaussian basis sets with density fitting. Elements beyond Kr have scalar-relativistic core potentials, and lighter ones no relativity.", "search": "The learned potential OrbMol-v2 searched each molecule's shapes, conformers and spins. It sought the path from random guesses with the bonds half made, and by drawing the free molecules together, and followed each saddle down on both sides. Isomers of one complex are taken to interconvert freely.", "structures": "The lowest few forms of each molecule and the lowest path's saddles were relaxed in ωB97X-D3(BJ), in def2-TZVP with def2-SVP on C and H. So were that path's intermediates, and the reactants' complex and the deepest one where the potential binds them by over 34 kJ/mol, in one whole spin. That functional also gave the harmonic vibrations (by finite differences), the dipoles, the Mayer bond orders and the Hirshfeld charges, whose free atoms are spherical, spin-restricted Hartree–Fock ones.", "energies": "Single points on those structures in def2-TZVPD, with no counterpoise correction. ωB97M-V is the main method, and each molecule has the spin that is lowest in it. Open shells are unrestricted, and so is a singlet saddle, pair's complex or molecule with a partly filled d shell, where ωB97X-D3(BJ) finds that lower. Those states were tested for stability only in that functional, from which the others start. The d⁰ molecules of Cr, Ru and Os were tested too, unless a doubt says otherwise, but are taken as open shells only where all four functionals prefer that by 8 kJ/mol or more, since exact exchange favours it. Other singlet molecules are restricted and untested. r²SCAN has no exact exchange, and usually puts barriers too low. Spin–orbit coupling is left out, but for the levels of free O, OH and halogen atoms, which are from separate first-order PBE0 runs in our DFT code.", "thermal_terms": "Ideal gases at 1 bar, of rigid rotors with unscaled harmonic vibrations, each in one conformer. The entropy of modes under about 100 cm⁻¹ is damped by Grimme's formula. All the methods share these terms.", "rates": "Transition-state theory from the free reactants over each saddle, with Eckart's tunnelling. That is in series with their meeting, as hard spheres 5 Å across, and with the products' parting, by detailed balance with such a meeting (or for a single product, with its falling apart at kT/h). They're forward rates, in the limit of high pressure, with any complex in a steady state. An error of 10 kJ/mol changes one eightfold at 300 °C. The shared entropies' error can be tenfold too, and isn't in the spread."}, "known_errors": ["Against measurements on small molecules, ωB97M-V missed three of our five marks. Its reaction enthalpies are off by 7 kJ/mol on average (8%) in 27 cases with no transition metal, which passed, and by 20 (24%) in 14 with one, which missed. Its 16 rates of abstraction are off threefold on average, which passed. Its 12 other rates are off twentyfold, and their changes between like cases by 106%, which missed. The worst are its only two of transition metals: Ti(NMe2)4 with NH3 is ten million times too slow, for no known reason, and Fe(CO)4 with H2, which changes spin, 20,000 times too fast. Its 20 activation energies are off by 7 kJ/mol (42%), which missed. In that order CCSD(T), which lacks that Ti case, is off by 6%, 16%, elevenfold, eightfold and 21%. Four more cases have no calculated rate. Nearly all the rates are of silanes and germanes, and none is of Mo, W, Ru, Rh or Ir, nor of an exchange between centres, a silylation, an addition to an oxo or a transfer of O.", "In 47 random cases with a rate, most of them small, a separate search from other random starts gave one over ten times higher in 1 (2%), by 300,000 times, and over ten times lower in 2.", "DFT refines only the potential's lowest saddle for a stage, unless that fails. "], "molecules": {"Ru(Me-amd)2(CO)2": {"spin": "singlet", "reacting_bonds": ["C–H 1.10 Å, order 0.95"], "charges_e": ["Ru +0.42", "C -0.10"], "dipole_D": 4.55, "symmetry_number": 2}, "OH": {"spin": "doublet", "dipole_D": 1.75, "symmetry_number": 1}, "Ru(CH3NC(CH2)NCH3)(Me-amd)(CO)2": {"spin": "doublet", "charges_e": ["Ru +0.42"], "dipole_D": 4.25, "symmetry_number": 1}, "H2O": {"spin": "singlet", "reacting_bonds": ["O–H 0.96 Å, order 1.00"], "dipole_D": 2.05, "symmetry_number": 2}}, "reaction_enthalpy_at_298_K_kJ_mol": {"ωB97M-V": -88.4, "PW6B95-D3(BJ)": -94.7, "PBE0-D3(BJ)": -94.7, "r²SCAN-D4": -106.6, "range": "18.2 kJ/mol, 19% of their mean size", "signs": "agree"}, "of_which_zero_point_kJ_mol": -2.0, "reaction_entropy_at_298_K_J_mol_K": 4.3, "ωB97M-V_reaction_free_energy_at_1_bar_kJ_mol": {"100 °C": -90.5, "200 °C": -91.6, "300 °C": -92.9, "400 °C": -94.3}, "paths": [{"whole_spin": "doublet", "tries": 224, "path": "The lowest found. A lower one may exist.", "stages": [{"saddle_between": "the reactants' complex and the products' complex, by descents on the potential, whose saddle is like this one", "imaginary_mode_cm-1": "1092i", "enthalpy_over_the_free_reactants_at_298_K_kJ_mol": {"ωB97M-V": -1.0, "PW6B95-D3(BJ)": -13.2, "PBE0-D3(BJ)": -18.2, "r²SCAN-D4": -37.0, "range": "36.0 kJ/mol, 207% of their mean size", "signs": "too near zero to tell"}, "of_which_zero_point_kJ_mol": -4.7, "entropy_at_298_K_J_mol_K": -144.3, "parting": ["C–H 1.21 Å, order 0.69"], "forming": ["O–H 1.33 Å, order 0.36"], "charge_on_the_first_reactants_atoms_e": 0.08, "spin_on_them": 0.37, "structure_Å": "Ru 0.00 0.00 0.00; C -2.07 -1.99 -1.63; H -2.57 -1.24 -2.29; H -2.81 -2.78 -1.41; H -1.26 -2.45 -2.22; N -1.52 -1.40 -0.44; C -2.23 -1.05 0.63; C -3.67 -1.44 0.85; H -3.97 -1.29 1.89; H -3.82 -2.50 0.59; H -4.33 -0.84 0.21; N -1.50 -0.28 1.41; C -1.92 0.39 2.61; H -2.77 -0.12 3.11; H -2.23 1.43 2.42; H -1.09 0.42 3.33; C 1.74 -0.27 -2.78; H 1.65 -1.37 -2.89; H 1.74 0.17 -3.79; H 2.71 -0.06 -2.32; N 0.68 0.25 -1.96; C -0.36 0.97 -2.33; C -0.70 1.38 -3.72; H -1.75 1.21 -3.98; H -0.02 1.00 -4.50; H -0.58 2.59 -3.77; N -1.09 1.31 -1.27; C -2.45 1.78 -1.34; H -2.75 2.15 -0.35; H -3.16 0.97 -1.62; H -2.58 2.61 -2.06; C 1.04 1.39 0.70; O 1.64 2.27 1.13; C 1.12 -1.31 0.73; O 1.80 -2.13 1.15; O -0.45 3.87 -3.46; H -0.29 3.75 -2.50"}], "lowest_complexes_found": [{"what": "the products' complex", "enthalpy_over_the_free_reactants_at_298_K_kJ_mol": {"ωB97M-V": -111.5, "PW6B95-D3(BJ)": -114.5, "PBE0-D3(BJ)": -119.0, "r²SCAN-D4": -132.1, "range": "20.6 kJ/mol, 17% of their mean size", "signs": "agree"}, "entropy_at_298_K_J_mol_K": -134.3, "parting": ["C–H 3.54 Å, order 0.00"], "forming": ["O–H 0.98 Å, order 0.99"], "charge_on_the_first_reactants_atoms_e": 0.17, "spin_on_them": 1.0}, {"what": "the reactants' complex", "enthalpy_over_the_free_reactants_at_298_K_kJ_mol": {"ωB97M-V": -31.0, "PW6B95-D3(BJ)": -38.5, "PBE0-D3(BJ)": -36.0, "r²SCAN-D4": -51.9, "range": "20.9 kJ/mol, 53% of their mean size", "signs": "agree"}, "entropy_at_298_K_J_mol_K": -133.3, "parting": ["C–H 1.10 Å, order 0.94"], "forming": ["O–H 2.54 Å, order 0.00"], "other_bonds_between_the_two": ["N–O 2.28 Å, order 0.27"], "charge_on_the_first_reactants_atoms_e": 0.16, "spin_on_them": 0.26}]}], "rates": {"°C": [100, 200, 300, 400], "log10_rate_constant_cm3_per_molecule_and_s": {"ωB97M-V": [-13.7, -13.6, -13.4, -13.3], "PW6B95-D3(BJ)": [-12.1, -12.3, -12.4, -12.4], "PBE0-D3(BJ)": [-11.4, -11.8, -11.9, -12.0], "r²SCAN-D4": [-9.4, -9.8, -10.3, -10.6], "range": [4.3, 3.8, 3.1, 2.7]}, "ωB97M-V_log10_chance_per_collision": [-4.4, -4.4, -4.3, -4.2], "ωB97M-V_limited_at_300_°C_by": "a saddle", "ωB97M-V_tunnelling_factor_at_the_highest_saddle": [1.4, 1.2, 1.2, 1.1]}, "run_times": ["search over shapes, conformers and spins, with the learned potential OrbMol-v2, 2 runs (34 to 35 atoms): 324 to 506 s each on 16 vCPUs (AMD EPYC).", "ωB97X-D3(BJ) relaxations and vibrations, and single points in four functionals, in PySCF, 2 runs (34 to 35 atoms): 7,007 to 8,772 s each on 32 vCPUs (AMD EPYC).", "search over shapes, conformers and spins, with the learned potential OrbMol-v2, 2 runs (2 to 3 atoms): 9 to 13 s each on 4 vCPUs (Intel Xeon).", "ωB97X-D3(BJ) relaxations and vibrations, and single points in four functionals, in PySCF, 2 runs (2 to 3 atoms): 7 to 18 s each on 4 vCPUs (AMD EPYC).", "search for a reaction's path, with the learned potential OrbMol-v2, 2 runs (37 atoms): 2,325 to 3,270 s each on 16 vCPUs (AMD EPYC).", "ωB97X-D3(BJ) saddle search and vibrations, and single points in four functionals, in PySCF (37 atoms): 13,500 s on 32 vCPUs (AMD EPYC).", "ωB97X-D3(BJ) relaxation of a complex, its vibrations, and single points in four functionals, in PySCF, 2 runs (37 atoms): 16,506 to 17,633 s each on 32 vCPUs (AMD EPYC)."]}